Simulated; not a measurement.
{"property": "how strain changes a point defect's energies", "host": "crystalline InGaZnO4 with Ga and Zn ordered", "formula": "InGaZnO4", "defect": "N on a site of O paired with a vacancy of O", "symbol": "N_O–v_O", "method": "Plane-wave PAW DFT, in a supercell of 168 sites with one k-point away from Γ, Gaussian smearing of 0.01 eV and no symmetry, at 0 K and without vibrations, dispersion or spin–orbit coupling. Each charge starts from its own lowest site, structure and spin, which a search of many sites, rebonded shapes and random moves had found in r²SCAN and HSE06, without strain and with an older build. HSE06 relaxed the atoms to 0.005 eV/Å without strain, and to 0.01 at each strain of the series. DD-r²SCAN and r²SCAN each moved the atoms again, without strain. Each method has its own lattice and elastic constants, and its cutoff's middle is 510 eV in HSE06, 570 eV in DD-r²SCAN and 570 eV in r²SCAN. DD-r²SCAN is a dielectric-dependent global hybrid on r²SCAN, whose 24.7% of exact exchange is the inverse of r²SCAN's optical permittivity. Each relaxed cell was searched for lower electronic states, with an open shell's net spin held. A strained one starts from the unstrained structure and magnetic order, so another form may come lower under strain. Dipoles come from the stress less the perfect supercell's, averaged over the defect's own symmetry. Charged formation energies have Kumagai and Oba's correction, with r²SCAN's static permittivity and its slope in the strain. Their dipoles take the band edge's own slope, in place of the program's estimated offset.", "known_error": "Against measurements, and as a share of their mean size, HSE06 missed the volumes of 12 dopants in Si, Ge, GaAs and diamond by 20% on average, the pressure shifts of 16 levels in Si, Ge, GaAs and InP by 19%, and the traceless dipoles of 6 defects in Si and diamond by 26%, with every clear sign right. Most of those levels' shifts are largely the band's own. No other host was checked, and so no oxide or nitride.", "definitions": "Strain and stress are positive in tension. The conventional cell's a lies along x and its b in the plane of x and y, and tensors are listed as xx, yy, zz, yz, xz and xy. The elastic dipole is minus the formation energy's slope in the strain, with the atoms' chemical potentials fixed. The relaxation volume is that energy's slope in the pressure, where 1 Å³ is 6.24 meV/GPa. It's the crystal's change of volume at a fixed number of sites. An atom's listed neighbours are only its nearest, and may leave out bonds that are over about a tenth longer. So these volumes and the series leave out the new site that a vacancy's atom may take elsewhere, which its formation volume and enthalpy would include. A charged defect's values depend on where its electrons go, and have the Fermi level tied to the valence band's top unless they name the conduction band. Where a strain splits either edge, dipoles and slopes take its mean, while the series takes the highest valence state and the lowest conduction one. Under biaxial strain the crystal is a film on the named plane with a free face, and under uniaxial stress a bar along the named direction with free sides, both by linear elasticity. The values hold only for the printed form and its copies under the host's symmetry. Any form on an unlike site or along an unlike bond wasn't strained, though it can lie close in energy and have slopes of the other sign.", "notes": ["At the charge +2: In the search this pair lay above its separated parts at every Fermi level, so it isn't bound, and would last only while they can't move.", "By the search it can also take the charge +4, +6 and +7, at which it wasn't strained.", "All the methods share a supercell and k-point that needn't have the host's symmetry. Where an unpaired electron has nearly equal orbitals to choose from, that can pick one or turn the dipole.", "At a volume change of -1.5% in HSE06, the charge +2 may have changed its form, as an atom moved 0.35 Å."], "host_crystal": {"space_group": "P2/m", "a_b_c_Å": {"HSE06": [5.751, 3.292, 8.862], "DD-r²SCAN": [5.718, 3.272, 8.774], "r²SCAN": [5.758, 3.296, 8.828]}, "β_in_HSE06_degrees": 103.1, "volume_per_atom_Å3": {"HSE06": 11.67, "DD-r²SCAN": 11.42, "r²SCAN": 11.65}, "bulk_modulus_GPa": {"HSE06": 171, "DD-r²SCAN": 189, "r²SCAN": 176}, "elastic_constants_in_HSE06_GPa": {"C11": 278, "C12": 146, "C13": 133, "C15": 8, "C22": 283, "C23": 132, "C25": -10, "C33": 206, "C35": 2, "C44": 73, "C46": -11, "C55": 71, "C66": 66}, "band_gap_eV": {"HSE06": 3.03, "DD-r²SCAN": 4.2, "r²SCAN": 1.79}, "gap_under_pressure_meV_per_GPa": {"HSE06": 23.1, "DD-r²SCAN": 23.0, "r²SCAN": 19.7}, "dipole_to_add_per_unit_charge_for_the_conduction_band_in_HSE06_eV": [6.1, 8.3, 1.0, 0.0, 0.0, 0.0]}, "states": [{"charge": 2, "net_spin_μB": 1, "structure_in_HSE06": {"point_group_within_0.04_Å": "1", "in_words": "One N has 2 Ga at 1.92 Å and 1 Zn at 1.94 Å, and lies 0.20 Å from a site of O, which in the perfect crystal has 4 neighbours at a mean 2.04 Å. A site of O, which in the perfect crystal has 4 neighbours at a mean 2.12 Å, is empty, with 1 Zn at 2.27 Å and 3 In at 2.33 to 2.40 Å from its middle. The host's other largest moves are O by 0.48 Å and O by 0.33 Å. The largest moments, in μB, are 0.76 on N.", "nearest_atoms_Å": ["N 0.94 0.00 1.04", "Ga 1.90 -1.67 0.96", "Ga 1.90 1.66 0.95", "Zn -0.99 0.00 1.23", "In -2.01 -1.80 -2.04", "In -2.02 1.81 -2.14", "In 1.11 0.00 -2.28", "O -1.99 -1.58 0.86", "O -2.00 1.60 1.01"]}, "Bader_charges_and_volumes_in_HSE06": "N -1.18 e and 14.8 Å³; the perfect host's Ga +1.99 e and 8.0 Å³; the perfect host's In +1.98 e and 11.6 Å³; the perfect host's O -1.33 e and 13.1 Å³; the perfect host's Zn +1.35 e and 9.8 Å³", "elastic_dipole_eV": {"HSE06": [7.2, 4.3, 15.1, 0.4, 0.7, -0.1], "DD-r²SCAN": [6.1, 2.7, 10.5, 0.1, 1.9, -0.1], "r²SCAN": [5.8, 2.6, 10.2, 0.2, 1.6, -0.1]}, "relaxation_volume_Å3": {"HSE06": 10.0, "DD-r²SCAN": 6.3, "r²SCAN": 6.4}, "relaxation_volume_with_the_Fermi_level_at_the_conduction_band_Å3": {"HSE06": 17.4, "DD-r²SCAN": 13.7, "r²SCAN": 12.7}, "slopes_of_the_formation_energy": {"meV_per_%_of_biaxial_strain": {"(0 0 1)": {"HSE06": 80, "DD-r²SCAN": 40, "r²SCAN": 40}}, "meV_per_%_of_strain_under_uniaxial_stress": {"[1 0 0]": {"HSE06": 10, "DD-r²SCAN": -7, "r²SCAN": -5}}}}, {"charge": 1, "net_spin_μB": 0, "structure_in_HSE06": {"point_group_within_0.1_Å": "m", "in_words": "One N has 2 Ga at 1.85 to 1.90 Å and 2 Zn at 2.01 Å, and lies 0.30 Å from a site of O, which in the perfect crystal has 4 neighbours at a mean 2.00 Å. A site of O, which in the perfect crystal has 4 neighbours at a mean 2.00 Å, is empty, with 1 Ga at 2.15 Å, 2 Zn at 2.23 to 2.24 Å and 1 Ga at 2.30 Å from its middle.", "nearest_atoms_Å": ["N 0.86 -0.01 -0.79", "Ga -0.85 0.00 -1.51", "Ga 1.27 -0.01 1.07", "Zn 1.96 -1.57 -1.42", "Zn 1.95 1.56 -1.42", "Zn -2.00 -1.87 1.16", "Zn -2.02 1.89 1.15"]}, "Bader_charges_and_volumes_in_HSE06": "N -1.61 e and 14.9 Å³", "elastic_dipole_eV": {"HSE06": [8.2, 2.1, 1.4, 0.0, 1.4, 0.0], "DD-r²SCAN": [8.5, 2.0, 1.7, 0.0, 1.4, 0.0], "r²SCAN": [7.9, 2.1, 2.1, 0.0, 1.0, 0.0]}, "relaxation_volume_Å3": {"HSE06": 3.0, "DD-r²SCAN": 3.0, "r²SCAN": 3.3}, "relaxation_volume_with_the_Fermi_level_at_the_conduction_band_Å3": {"HSE06": 6.7, "DD-r²SCAN": 6.6, "r²SCAN": 6.5}, "slopes_of_the_formation_energy": {"meV_per_%_of_biaxial_strain": {"(0 0 1)": {"HSE06": -87, "DD-r²SCAN": -86, "r²SCAN": -75}}, "meV_per_%_of_strain_under_uniaxial_stress": {"[1 0 0]": {"HSE06": -68, "DD-r²SCAN": -69, "r²SCAN": -62}}}}, {"charge": -1, "net_spin_μB": 0, "structure_in_HSE06": {"point_group_within_0.1_Å": "1", "in_words": "One N has 2 Ga at 1.86 to 1.90 Å and 2 Zn at 1.96 to 2.04 Å, and lies 0.20 Å from a site of O, which in the perfect crystal has 4 neighbours at a mean 2.04 Å. A site of O, which in the perfect crystal has 4 neighbours at a mean 2.00 Å, is empty, with 1 Ga at 1.63 Å, 1 Zn at 1.70 Å, 1 Zn at 1.86 Å and 1 Ga at 2.39 Å from its middle.", "nearest_atoms_Å": ["N -0.46 -0.79 -0.89", "Ga 2.05 0.84 1.25", "Zn -0.36 2.23 1.27", "Zn -0.50 -0.78 1.16", "Ga 0.41 0.74 -1.50", "Ga 0.41 -2.43 -1.28", "Zn -2.36 -0.85 -1.35"]}, "Bader_charges_and_volumes_in_HSE06": "N -1.62 e and 14.2 Å³", "elastic_dipole_eV": {"HSE06": [-4.9, -3.4, -3.5, -0.1, 1.3, 1.5], "DD-r²SCAN": [-6.0, -4.3, -3.5, -0.2, 1.4, 1.5], "r²SCAN": [-6.2, -4.7, -4.5, -0.1, 1.6, 1.5]}, "relaxation_volume_Å3": {"HSE06": -3.6, "DD-r²SCAN": -3.7, "r²SCAN": -4.5}, "relaxation_volume_with_the_Fermi_level_at_the_conduction_band_Å3": {"HSE06": -7.3, "DD-r²SCAN": -7.4, "r²SCAN": -7.7}, "slopes_of_the_formation_energy": {"meV_per_%_of_biaxial_strain": {"(0 0 1)": {"HSE06": 37, "DD-r²SCAN": 59, "r²SCAN": 53}}, "meV_per_%_of_strain_under_uniaxial_stress": {"[1 0 0]": {"HSE06": 25, "DD-r²SCAN": 33, "r²SCAN": 30}}}}], "levels": [{"transition": "(+2/+1)", "notes": ["These charges' lowest forms are different centres, on unlike sites, along unlike axes or with their parts exchanged. So this level and its shifts hold only if the defect can move from one to the other."], "above_the_valence_band_eV": {"HSE06": 1.09, "DD-r²SCAN": 1.63, "r²SCAN": 0.11}, "growth_of_its_distance_from_the_valence_band_meV_per_GPa": {"HSE06": -44, "DD-r²SCAN": -21, "r²SCAN": -19}, "growth_of_its_distance_from_the_conduction_band_meV_per_GPa": {"HSE06": 67, "DD-r²SCAN": 44, "r²SCAN": 39}}, {"transition": "(+1/-1)", "notes": ["These charges' lowest forms are different centres, on unlike sites, along unlike axes or with their parts exchanged. So this level and its shifts hold only if the defect can move from one to the other.", "In r²SCAN it lies outside the gap."], "above_the_valence_band_eV": {"HSE06": 2.89, "DD-r²SCAN": 3.47, "r²SCAN": 1.9}, "growth_of_its_distance_from_the_valence_band_meV_per_GPa": {"HSE06": -20, "DD-r²SCAN": -21, "r²SCAN": -24}, "growth_of_its_distance_from_the_conduction_band_meV_per_GPa": {"HSE06": 43, "DD-r²SCAN": 44, "r²SCAN": 44}}], "agreement_of_the_methods": "Each of the defect's volumes and slopes has 3 methods. Of the 16 that aren't close to zero, they differ on the sign of 1 (the uniaxial slope for the charge +2 on [1 0 0]), and their range is a median 23% of the largest size. They agree on the order of the charges' volumes.", "series_in_HSE06": {"hydrostatic_pressure": {"volume_change_%": [-1.5, 0.0, 1.5], "pressure_GPa": [2.68, 0.0, -2.45], "band_gap_eV": [3.092, 3.032, 2.974], "charge_+2": {"change_in_formation_energy_meV": [132, 0, -173], "the_same_at_the_conduction_band_meV": [251, 0, -290], "mean_distance_from_N_to_its_2_nearest_Ga_Å": [1.917, 1.923, 1.931], "mean_distance_from_an_empty_site_of_O_to_its_neighbours_Å": [2.273, 2.343, 2.383]}, "charge_+1": {"change_in_formation_energy_meV": [44, 0, -49], "the_same_at_the_conduction_band_meV": [104, 0, -108], "mean_distance_from_N_to_its_2_nearest_Ga_Å": [1.868, 1.877, 1.886], "mean_distance_from_an_empty_site_of_O_to_its_neighbours_Å": [2.206, 2.229, 2.253]}, "charge_-1": {"change_in_formation_energy_meV": [-64, 0, 50], "mean_distance_from_N_to_its_2_nearest_Ga_Å": [1.868, 1.877, 1.887], "mean_distance_from_an_empty_site_of_O_to_its_neighbours_Å": [1.87, 1.894, 1.919]}, "(+2/+1)_between_different_centres_above_the_valence_band_eV": [1.003, 1.09, 1.214], "(+1/-1)_between_different_centres_above_the_valence_band_eV": [2.835, 2.889, 2.939]}, "biaxial_strain_on_(0 0 1)": {"strain_%": [-2.0, -1.0, 0.0, 1.0, 2.0], "stress_GPa": [-5.47, -2.64, 0.0, 2.47, 4.77], "volume_change_per_unit_strain": 0.71, "band_gap_eV": [3.303, 3.166, 3.032, 2.904, 2.783], "rise_of_the_valence_top_beyond_its_mean_slope_meV": [0, 0, 0, -1, -5], "charge_+2": {"change_in_formation_energy_meV": [-166, -84, 0, 72, 107], "the_same_at_the_conduction_band_meV": [376, 183, 0, -185, -392], "mean_distance_from_N_to_its_2_nearest_Ga_Å": [1.894, 1.909, 1.923, 1.94, 1.956], "mean_distance_from_an_empty_site_of_O_to_its_neighbours_Å": [2.364, 2.354, 2.343, 2.333, 2.33]}, "charge_+1": {"change_in_formation_energy_meV": [201, 96, 0, -85, -162], "the_same_at_the_conduction_band_meV": [472, 230, 0, -214, -411], "mean_distance_from_N_to_its_2_nearest_Ga_Å": [1.878, 1.878, 1.877, 1.876, 1.874], "mean_distance_from_an_empty_site_of_O_to_its_neighbours_Å": [2.211, 2.221, 2.229, 2.238, 2.246]}, "charge_-1": {"change_in_formation_energy_meV": [-108, -43, 0, 26, 38], "mean_distance_from_N_to_its_2_nearest_Ga_Å": [1.858, 1.867, 1.877, 1.888, 1.898], "mean_distance_from_an_empty_site_of_O_to_its_neighbours_Å": [1.873, 1.883, 1.894, 1.905, 1.916]}, "(+2/+1)_between_different_centres_above_the_valence_band_eV": [1.457, 1.271, 1.09, 0.933, 0.821], "(+1/-1)_between_different_centres_above_the_valence_band_eV": [2.734, 2.819, 2.889, 2.945, 2.989], "notes": ["At +1% and +2%, (+1/-1) lies in the conduction band, so the charge -1 isn't stable in the gap there, though the supercell holds it."]}, "uniaxial_stress_along_[1 0 0]": {"strain_%": [-1.0, 0.0, 1.0], "stress_GPa": [-1.73, 0.0, 1.7], "volume_change_per_unit_strain": 0.24, "band_gap_eV": [3.063, 3.032, 3.002], "charge_+2": {"change_in_formation_energy_meV": [-12, 0, 10], "the_same_at_the_conduction_band_meV": [49, 0, -51], "mean_distance_from_N_to_its_2_nearest_Ga_Å": [1.919, 1.923, 1.928], "mean_distance_from_an_empty_site_of_O_to_its_neighbours_Å": [2.347, 2.343, 2.327]}, "charge_+1": {"change_in_formation_energy_meV": [69, 0, -70], "the_same_at_the_conduction_band_meV": [100, 0, -100], "mean_distance_from_N_to_its_2_nearest_Ga_Å": [1.877, 1.877, 1.877], "mean_distance_from_an_empty_site_of_O_to_its_neighbours_Å": [2.226, 2.229, 2.233]}, "charge_-1": {"change_in_formation_energy_meV": [-25, 0, 23], "mean_distance_from_N_to_its_2_nearest_Ga_Å": [1.876, 1.877, 1.879], "mean_distance_from_an_empty_site_of_O_to_its_neighbours_Å": [1.891, 1.894, 1.898]}, "(+2/+1)_between_different_centres_above_the_valence_band_eV": [1.172, 1.09, 1.011], "(+1/-1)_between_different_centres_above_the_valence_band_eV": [2.842, 2.889, 2.936]}}, "run_times": ["HSE06 relaxation and search for lower states of the perfect supercell, in the DFT code (168 atoms): 39 s on one H100.", "HSE06 relaxation and search for lower states, in the DFT code, 3 runs (167 atoms): 32 to 45 s each on one H200.", "HSE06 relaxations and searches for lower states under strain of the perfect supercell, in the DFT code, 3 runs (168 atoms): 62 to 110 s each on one H200.", "HSE06 relaxations and searches for lower states under strain, in the DFT code, 3 runs (167 atoms): 209 to 234 s each on one H200.", "DD-r²SCAN relaxation and search for lower states of the perfect supercell, in the DFT code (168 atoms): 48 s on one H200.", "DD-r²SCAN relaxation and search for lower states, in the DFT code, 3 runs (167 atoms): 46 to 67 s each on one H200.", "r²SCAN relaxation and search for lower states of the perfect supercell, in the DFT code (168 atoms): 88 s on 16 vCPUs (AMD EPYC).", "r²SCAN relaxation and search for lower states, in the DFT code, 3 runs (167 atoms): 90 to 242 s each on 16 vCPUs (AMD EPYC)."]}